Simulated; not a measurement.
{"formula": "BaCe(PO4)2", "space_group": "C2/c", "property": "effective masses", "method": {"name": "r²SCAN without spin–orbit coupling or phonons, as the bare bands' conductivity masses, averaged over each edge's carriers at 300 K", "program": "The DFT code and BoltzTraP2 26.3.1"}, "notes": ["A carrier's mass is the harmonic mean over directions.", "The distance to the next band is the least at one k-point, among the states within 0.1 eV of the edge.", "A density-of-states mass gives the effective density of states at 300 K, and can lie under the conductivity mass where a band isn't parabolic.", "Values are capped at 50 mₑ. A heavier mass is only rough, and the interpolation's noise can make it far too light.", "Coordinates of k are in the reciprocal axes of the conventional cell.", "The remaining notes are on the crystal's structure and ground state.", "The gap in r²SCAN is typically 20 to 30% too narrow, by our tests."], "caution": "Some of these results are doubtful; see the notes after them.", "structure": {"cell": {"a": 12.681, "b": 5.389, "c": 9.484, "beta": 102.26}, "sites": [["Ba", "4c", 0.25, 0.25, 0], ["Ce", "4e", 0, 0.175, 0.25], ["P", "8f", 0.0892, 0.2647, 0.6098], ["O", "8f", 0.0294, 0.1845, 0.9093], ["O", "8f", 0.108, 0.479, 0.1816], ["O", "8f", 0.1238, 0.2803, 0.4637], ["O", "8f", 0.1533, 0.0582, 0.7044]], "relaxed_in": "r²SCAN", "starting_structure": "a guess, made by putting other elements into another crystal's structure, and relaxing or resizing it with learned potentials"}, "values": {"electron_mass_mₑ": "over 50", "electron_masses_by_direction_mₑ": {"along c": 34, "along b": "over 50", "normal to the bc plane": "over 50"}, "electron_density_of_states_mass_mₑ": 38, "effective_density_of_conduction_states_at_300_K_per_cm3": 5.8e+21, "conduction_bottom_at": "Γ", "distance_to_the_next_conduction_band_eV": 0.0, "hole_mass_mₑ": 3.5, "hole_masses_by_direction_mₑ": {"along c": 1.9, "along b": 3.3, "normal to the bc plane": 42}, "hole_density_of_states_mass_mₑ": 4.8, "effective_density_of_valence_states_at_300_K_per_cm3": 2.6e+20, "valence_top_at": "Γ", "distance_to_the_next_valence_band_eV": 0.06}, "ground_state": {"method": "r²SCAN", "program": "dft", "energy_above_hull_meV_per_atom": 0, "magnetic_order": "none"}, "notes_on_the_results": {"notes": ["Electrons, whose edge lies at Γ: 34.3 mₑ along c, 480 along b and 1900 normal to the bc plane, with a harmonic mean of 94. Their density-of-states mass, with all bands and valleys, is 37.8 mₑ. At the edge's own wavevector, the next band lies 0.06 eV higher. Among the states within 0.1 eV of the edge, that vertical distance falls to zero.", "With spin–orbit coupling the conduction bottom is at the zone-boundary point k = (1, 0, 0), so the electrons' masses may differ from these.", "The gap of these bands, 1.74 eV, is well under HSE06's with spin–orbit coupling, 2.98, so their edges may be other states than the real ones, or have other shapes.", "The conduction band may be cerium's 4f, which r²SCAN misplaces.", "The interpolation failed our checks on a uniform k-mesh of 192 points, so these masses are from one of 480, with any finer points near the band edges."], "on_the_method": {"known_error": "We have no test on bands as narrow as its electrons' and holes', whose masses depend strongly on the functional, and whose real carriers often hop as small polarons."}}, "run_times": {"this_property": ["r²SCAN single point with band energies, 9 runs (24 atoms, 30 k-points): from 15 s (bands at 57 k-points) to 64 s (bands at 771 k-points) on 16 vCPUs (Intel Xeon), summing to 6.0 min.", "r²SCAN single point with band energies (24 atoms, 30 k-points, bands at 1 k-point): 22 s on 4 vCPUs (Intel Xeon).", "BoltzTraP2, band interpolation and Boltzmann transport, 2 runs (24 atoms, 21 bands): 8 s (289 irreducible k-points) and 25 s (1,462 irreducible k-points) on 4 vCPUs.", "Together these used 99 vCPU-minutes."]}}